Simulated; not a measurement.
{"film": "amorphous In–Al–Zn oxide (In:Al:Zn = 3:1:2)", "defect": "one H in an oxygen vacancy", "series": "Single H atoms in oxygen vacancies in amorphous In–Al–Zn oxide (In:Al:Zn = 3:1:2), from site to site", "method": "Plane-wave PAW DFT in our DFT code, at the one k-point (¼, ¼, ¼) and at the film's own fixed lattice. r²SCAN found the structures, with the middle of a smooth cutoff at 330 eV in the searches and then at 540 eV. HSE06, DD-PBE0 and HISS are single points at those structures, at 510 eV. DD-PBE0 has 1/ε∞ = 0.274 of exact exchange, by the film's calculated ε∞, and HISS is a double range-separated hybrid. An even number of electrons was relaxed without spin, and then tested for a lower magnetic state in r²SCAN, but in the hybrids only at saddles with a narrow gap. \"HSE06, relaxed\" is no single point, but has each structure converged again in HSE06. At each charge DFT relaxed starting structures about the site, and for a full shell that stayed there a learned potential proposed more. The lowest form at the site was taken, which needn't be the lowest in the cell. Where hops were searched, it then settled, step by step, into any lower minimum that it reaches with its electrons kept, either over less than 0.2 eV or, if that minimum is no hop away, by a way no higher than its lowest hop. Values are for the settled form unless they say otherwise. Only forms with the H on metal were searched, and a hydroxyl beside trapped electrons may lie lower, as one did by 1.1 eV in r²SCAN in a cell of amorphous SnO₂. Further electrons count as the defect's if a metal within 4.2 Å of the H has a good share of them, so their trap may be a new bond beside it. Some starts at −1 moved metals, an O or the H by 1 to 3 Å to make room for one, and how fast such a form arises is unknown. The learned potential followed up only the first round of those starts, and only where that gave a new or lower form. A hop moves an O or H by over 1.5 Å to another site, or changes what an H is bonded to. It keeps any trapped electrons at every minimum and saddle on its way, and in r²SCAN has a barrier back of at least 0.15 eV. Its barrier is r²SCAN's highest saddle over the start, with no zero-point energy or correction for images. Where it has several, those within 0.1 eV of that one were tested too, and some lower ones, as where its prefactor is large. Its rate adds the waiting time over any of them that lengthens the wait by a quarter or more in some method. An untested one may still be the slowest. A rate is along that one way, and counts no time in any minimum but the start. A hop's end may fall further. A single hop may be undone, so these aren't the activation energies of diffusion. Climbing-image nudged elastic bands (NEBs) ran towards the likeliest neighbouring minima. A saddle was sought at each hump, and any that converged was relaxed down both sides, until saddles, or NEBs with no hump, joined the two ends, or a few rounds had run. The lowest hops found are given, with each sort of end in turn. Rates are from harmonic transition-state theory with quantum modes and no thermal expansion, times Skodje and Truhlar's tunnelling factor for a parabolic barrier. A prefactor is one saddle's rate divided by exp(−barrier/kT), so it includes the zero-point energy, which the barrier leaves out. Every method's rate has r²SCAN's prefactor, in which any other mode within 15 cm⁻¹ of zero counts as 15. The modes are the whole cell's, at the lower cutoff. Structures and charges are r²SCAN's. A metal counts as bonded to O and to H within 2.65 and 2.45 Å for In, 2.35 and 2.2 Å for Al and 2.5 and 2.25 Å for Zn. A bond to O is broken or made if it passes that by 0.15 Å on both sides. Coordinates are in Å from the O, the vacant site, the H or the middle of two H.", "film's_making": "The film is modelled by 6 cubic and periodic cells of 154 atoms, with no surface and no hydrogen of their own. They're fully oxidised (In at +3, Al at +3, Zn at +2), so no cation dopes them, and they have no carriers. A learned potential cooled each from a melt, at 30 K/ps from 1,900 to 700 K, at no pressure. Its cations began mixed at random, and cells so small can't show whether they would separate. r²SCAN relaxed the cells to zero pressure, though a cube keeps a shear stress, mostly of 1 to 2 GPa, and aged them: it put a vacancy (neutral, and +2) or a proton at each O, or a hydride beside each metal atom, relaxed, undid that and relaxed again, and kept forms that were over 0.04 eV lower with no O–O or metal–metal bond. A wider search can still find lower ones. A sputtered or ALD film isn't made so, and its structure may differ.", "known_errors": "A random sample of defects was repeated, across some tens of amorphous oxides of In or Sn with various other cations. At the same structures, 55 r²SCAN barriers differed in VASP by 0.04 eV (root mean square; 5% of their mean). Against the RPA at the same structures, 227 barriers differed by 14% of their mean in r²SCAN, 8% in HSE06, 7% in DD-PBE0 and 18% in HISS (root mean squares). On average r²SCAN's were 7% lower, and HISS's 7% higher. The following tests are of the same methods in amorphous In–Ga–Zn oxides, and not in this film. At 34 sites r²SCAN's search was repeated with twice the effort and another seed. Of their 50 lowest barriers, 37 stayed within 0.05 eV. The rest moved by a median of 24%, and three several-fold, mostly as the defect began in another form. At the full cutoff and with opposite finite differences, 12 hops' r²SCAN prefactors moved by 0.08 of a decade (root mean square; 20%), but the harmonic approximation itself wasn't tested. Converged again in cells eight times as large, in r²SCAN at the lower cutoff, 61 barriers moved by 0.10 eV (root mean square; 12% of their mean), and most where the defect rearranges the film widely. Nine more had saddles whose filled level lay over r²SCAN's conduction edge or within 0.3 eV of it, and at least four of those ionised. Even with their electrons kept at the defect, the nine fell by 25% on average (17% in HSE06 at those structures), and two by over 75%.", "lab_check": "Nothing that this method gives for defects in this film has been checked against measurements. Against six measured amorphous oxides with Sn or Mg, HSE06's gaps were on average 31% too narrow, and HISS's and DD-PBE0's 12 and 15% off (root mean squares). What follows is of the same method in oxides of In, Ga and Zn alone. We found no measured barrier or rate that is known to be this defect's, so these values are unchecked. Models of films' anneals and transistors' drift that were built on like calculations have missed their tests against measurements.", "cell": {"atoms": "In33 Al11 Zn22 O88", "side_Å": 12.61, "film's_density_g/cm³": 5.88}, "site": "cell 5, site 128 (In3), an O that was chosen at random, apart from its cell's others", "charges": [{"charge": "+1", "start": {"vacant_O_site_in_the_perfect_film": {"its_metals_(and_how_many_O_each_has)": "In at 2.06 Å (4 O), In at 2.06 Å (5 O), In at 2.14 Å (6 O)", "Bader_charge_e": -1.28, "electron's_potential_energy_over_the_mean_at_O_eV": 0.35}, "hydrogen_is": "H on metal", "hydrogen": [{"nearest_O_Å": 2.561, "its_metals": "In at 1.85 Å (4 O), In at 1.97 Å (4 O)", "Bader_charge_e": -0.45}]}, "search": "36 relaxations at neighbouring places, 21 NEBs and 30 saddles", "ionising": "It can give electrons to the conduction band, as it becomes a hydroxyl. In r²SCAN the lowest such way found has its top 1.11 eV over the start. That is only an upper bound, and has no rate, since the band lies well over its true edge at this k-point. That way is lower than any hop that was found at this charge, so in r²SCAN it would probably ionise first.", "hops": [{"hop": "from H on metal to a hydroxyl", "saddles_on_the_way": 1, "H_moves_Å": [1.9], "film's_change": {"furthest_move": "Zn by 0.37 Å", "bonds_broken": "1 Zn–O"}, "saddle": {"its_unstable_mode_moves_most": "H", "hydrogen": [{"nearest_O_Å": 1.434, "next_O_Å": 2.51, "between_those_O_Å": 2.9, "nearest_O's_metals": "Zn at 2.04 Å (5 O), In at 2.12 Å (5 O), In at 2.15 Å (5 O)", "its_metals": "In at 1.89 Å (4 O)", "Bader_charge_e": 0.04}], "atoms_within_3.5_Å_of_the_moving_H_xyz": "H 0.00 0.00 0.00; O 0.04 0.19 -1.42; In -0.75 -0.81 1.53; O -2.41 -0.67 -0.13; In -0.53 2.24 -1.11; O 1.30 2.33 -0.01; In 2.13 -0.12 -1.63; Zn -1.50 -1.02 -2.00; O 2.88 -0.64 0.25; In 0.87 2.44 2.08; O 0.86 -1.18 3.04; O -1.14 -2.95 1.19; Zn 2.57 -0.61 2.23; O 1.11 -3.22 -0.80", "imaginary_wavenumber_cm⁻¹": 1120}, "end": {"hydrogen_is": "a hydroxyl", "hydrogen": [{"nearest_O_Å": 0.989, "next_O_Å": 2.41, "between_those_O_Å": 2.82, "nearest_O's_metals": "Zn at 2.12 Å (5 O), In at 2.19 Å (5 O), In at 2.27 Å (5 O)", "Bader_charge_e": 0.51}], "trapped_electrons": {"of_the_highest_filled_level": "In with 4 O has 19% (and gains 0.72 e), In with 4 O has 9% (and gains 0.24 e)", "closest_of_those_metals": "In–In at 3.30 Å, against 3.61 in the perfect film"}}, "end_over_the_start_eV": {"r²SCAN": 0.59, "HSE06": 0.55, "DD-PBE0": 0.61, "HISS": 0.8, "HSE06, relaxed": 0.55}, "barrier_eV": {"r²SCAN": 1.18, "HSE06": 1.21, "DD-PBE0": 1.25, "HISS": 1.42, "HSE06, relaxed": 1.22}, "barrier's_range_across_methods": {"eV": 0.24, "percent_of_their_mean": 19}, "zero-point_change_eV": -0.07, "rates": {"100 °C": {"prefactor_THz": 550.0, "log10_of_the_rate_per_second": {"r²SCAN": -1.2, "HSE06": -1.6, "DD-PBE0": -2.2, "HISS": -4.4, "HSE06, relaxed": -1.7}, "range_in_decades": 3.2, "H's_rate_over_D's": 2.9}, "250 °C": {"prefactor_THz": 240.0, "log10_of_the_rate_per_second": {"r²SCAN": 3.0, "HSE06": 2.7, "DD-PBE0": 2.3, "HISS": 0.7, "HSE06, relaxed": 2.6}, "range_in_decades": 2.3, "H's_rate_over_D's": 1.9}, "400 °C": {"prefactor_THz": 170.0, "log10_of_the_rate_per_second": {"r²SCAN": 5.4, "HSE06": 5.2, "DD-PBE0": 4.8, "HISS": 3.6, "HSE06, relaxed": 5.1}, "range_in_decades": 1.8, "H's_rate_over_D's": 1.7}}}, {"hop": "from H on metal to a hydroxyl", "saddles_on_the_way": 1, "H_moves_Å": [2.12], "film's_change": {"furthest_move": "O by 0.60 Å", "move_over_0.5_Å": "2 O", "bonds_broken": "1 In–O"}, "saddle": {"its_unstable_mode_moves_most": "H", "hydrogen": [{"nearest_O_Å": 1.426, "next_O_Å": 2.76, "between_those_O_Å": 3.43, "nearest_O's_metals": "In at 2.19 Å (5 O), In at 2.22 Å (5 O), In at 2.30 Å (6 O)", "its_metals": "In at 2.14 Å (4 O), In at 2.21 Å (4 O)", "Bader_charge_e": -0.07}], "atoms_within_3.5_Å_of_the_moving_H_xyz": "H 0.00 0.00 0.00; O -0.58 1.16 -0.59; In 1.82 0.70 0.88; In 0.23 -2.15 0.43; In 0.60 0.58 -2.34; O -1.18 -2.15 -1.26; O 2.41 0.75 -1.28; O -1.88 0.82 2.05; In -1.13 2.48 1.10; O 0.84 0.03 2.86; O -0.97 -1.91 2.17; O 0.95 2.54 1.46; Al -0.90 -0.32 2.94; In -2.76 -0.75 -1.58; O -1.52 0.49 -2.92; O 1.17 -1.37 -2.93", "imaginary_wavenumber_cm⁻¹": 1368}, "end": {"hydrogen_is": "a hydroxyl", "hydrogen": [{"nearest_O_Å": 0.978, "next_O_Å": 2.08, "between_those_O_Å": 2.73, "nearest_O's_metals": "In at 2.26 Å (5 O), In at 2.27 Å (6 O), In at 2.27 Å (5 O)", "Bader_charge_e": 0.56}], "trapped_electrons": {"of_the_highest_filled_level": "In with 4 O has 22% (and gains 0.67 e), In with 4 O has 11% (and gains 0.29 e)", "closest_of_those_metals": "In–In at 3.19 Å, against 3.61 in the perfect film"}}, "end_over_the_start_eV": {"r²SCAN": 0.27, "HSE06": 0.26, "DD-PBE0": 0.32, "HISS": 0.58, "HSE06, relaxed": 0.22}, "barrier_eV": {"r²SCAN": 1.21, "HSE06": 1.28, "DD-PBE0": 1.34, "HISS": 1.64, "HSE06, relaxed": 1.25}, "barrier's_range_across_methods": {"eV": 0.43, "percent_of_their_mean": 32}, "zero-point_change_eV": -0.12, "rates": {"100 °C": {"prefactor_THz": 7200.0, "log10_of_the_rate_per_second": {"r²SCAN": -0.4, "HSE06": -1.4, "DD-PBE0": -2.3, "HISS": -6.3, "HSE06, relaxed": -1.1}, "range_in_decades": 5.9, "H's_rate_over_D's": 4.8}, "250 °C": {"prefactor_THz": 1500.0, "log10_of_the_rate_per_second": {"r²SCAN": 3.6, "HSE06": 2.9, "DD-PBE0": 2.3, "HISS": -0.6, "HSE06, relaxed": 3.1}, "range_in_decades": 4.2, "H's_rate_over_D's": 2.3}, "400 °C": {"prefactor_THz": 880.0, "log10_of_the_rate_per_second": {"r²SCAN": 5.9, "HSE06": 5.4, "DD-PBE0": 4.9, "HISS": 2.7, "HSE06, relaxed": 5.6}, "range_in_decades": 3.2, "H's_rate_over_D's": 1.8}}}, {"hop": "H moves among the metals", "saddles_on_the_way": 1, "H_moves_Å": [4.15], "film's_change": {"furthest_move": "In by 0.45 Å", "bonds_broken": "1 In–O"}, "saddle": {"its_unstable_mode_moves_most": "In", "hydrogen": [{"nearest_O_Å": 2.135, "its_metals": "In at 1.72 Å (3 O), In at 2.06 Å (5 O)", "Bader_charge_e": -0.39}], "atoms_within_3.5_Å_of_the_moving_H_xyz": "H 0.00 0.00 0.00; In -0.84 -1.45 0.38; In 1.67 1.17 0.29; O 1.01 0.91 -1.64; O -2.28 0.11 0.98; O 0.33 1.93 1.70; In -1.58 2.02 0.64; O 2.35 -0.53 1.17; O -0.46 -1.87 -2.22; O 0.68 -2.81 0.79; In 1.45 -0.87 -2.64; Al 0.02 2.06 -2.51; O -1.23 2.69 -1.42; Al 2.41 -2.28 0.60; O 2.70 -1.87 -1.16; O 0.07 -0.91 3.36", "imaginary_wavenumber_cm⁻¹": 113}, "end": {"hydrogen_is": "H on metal", "hydrogen": [{"nearest_O_Å": 2.331, "its_metals": "In at 1.75 Å (4 O), In at 2.00 Å (4 O)", "Bader_charge_e": -0.41}]}, "end_over_the_start_eV": {"r²SCAN": 1.87, "HSE06": 1.86, "DD-PBE0": 1.88, "HISS": 1.95}, "barrier_eV": {"r²SCAN": 2.04, "HSE06": 2.1, "DD-PBE0": 2.12, "HISS": 2.24, "HSE06, relaxed": 2.12}, "barrier's_range_across_methods": {"eV": 0.19, "percent_of_their_mean": 9}, "zero-point_change_eV": 0.0, "rates": {"100 °C": {"prefactor_THz": 16.0, "log10_of_the_rate_per_second": {"r²SCAN": -14.4, "HSE06": -15.1, "DD-PBE0": -15.4, "HISS": -17.0, "HSE06, relaxed": -15.4}, "range_in_decades": 2.6, "H's_rate_over_D's": 0.9}, "250 °C": {"prefactor_THz": 18.0, "log10_of_the_rate_per_second": {"r²SCAN": -6.4, "HSE06": -7.0, "DD-PBE0": -7.2, "HISS": -8.3, "HSE06, relaxed": -7.1}, "range_in_decades": 1.8, "H's_rate_over_D's": 0.9}, "400 °C": {"prefactor_THz": 20.0, "log10_of_the_rate_per_second": {"r²SCAN": -2.0, "HSE06": -2.4, "DD-PBE0": -2.6, "HISS": -3.4, "HSE06, relaxed": -2.6}, "range_in_decades": 1.4, "H's_rate_over_D's": 0.9}}, "notes": ["At the end, relaxing in HSE06 led to another structure, with a move of 0.7 Å, so that has no value."]}]}], "note_on_the_runs": "A run of rough relaxations has up to four, with the time of all and the steps of the longest.", "run_times": ["rough r²SCAN relaxations of a search, in our DFT code, 9 runs (154 atoms): 331 to 733 s each on 4 vCPUs (AMD EPYC).", "rough r²SCAN bands, with their saddles and descents, in our DFT code, 21 runs (154 atoms): 524 to 4,862 s each on 4 vCPUs (AMD EPYC, Intel Xeon).", "r²SCAN saddle search and single point, in our DFT code, 4 runs (154 atoms): 238 to 242 s each on 8 vCPUs (AMD EPYC).", "single points in HSE06, DD-PBE0, HISS, with the search for lower states, in our DFT code, 6 runs (154 atoms): 40 to 59 s each on one H100.", "HSE06 saddle search and single point, in our DFT code, 3 runs (154 atoms): 34 to 45 s each on one H100.", "r²SCAN relaxation and single point, in our DFT code, 3 runs (154 atoms): 191 to 507 s each on 8 vCPUs (AMD EPYC, Intel Xeon).", "HSE06 relaxation and single point, in our DFT code, 3 runs (154 atoms): 24 to 33 s each on one H100.", "the whole cell's rough r²SCAN force constants, by finite differences, in our DFT code, 4 runs (154 atoms): 150 to 184 s each on one H100."]}